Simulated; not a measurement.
{"property": "cleavage", "host": "CdS", "host_structure": "zinc-blende", "plane": "(1 1 0)", "series": ["The cleavage of zinc-blende CdS", "The cleavage of zinc-blende crystals on (1 1 0)"], "definition": "The work of separation is the energy to part the crystal at a cut, per unit area, and so is the sum of the two new faces' energies. The rigid one moves the two sides apart with no atom relaxed, and the traction is its slope with the opening. The cut is the one with the lowest relaxed work that was found in the plane's own cell, and the lowest work also counts any wider cell that was searched. Griffith's toughness is the stress intensity at which a sharp mode-I crack on this plane releases the lowest work, by anisotropic elasticity in plane strain. It is given as a range over the directions of the crack's front. It leaves out lattice trapping and plastic flow, so a ductile metal's real toughness is far higher. The z axis is the plane's normal, so a slab's upper face is (1 1 0).", "method": "r²SCAN in VASP 6.6.1 (a patched build), on 18 atoms that are 18.7 Å thick, in a cell of 4.15 × 5.88 Å, with about 12.5 Å of vacuum once they're apart. The learned potential PET-MAD ranked 2 cuts of the plane's own cell, and searched the lowest for other forms, in 34 relaxations from shakes and bursts of heat. It searched 3 doubled cells and the 2×2 one likewise, for reconstructions and stepped cuts, in 1567 more. r²SCAN then relaxed the starts that are listed, and every value and structure here is DFT's. No atom was added or removed, and a reconstruction of a longer period would be missed. Proposed forms in which a layer peels off were left out, since in a metastable crystal they begin another phase. So were clean faces on which the search's heat or hard shakes had put an atom on another element's site, or sunk one metal below another, which takes diffusion. The slab's middle, with 6 of its atoms, was held as in the crystal. The rest was relaxed on 20 k-points, and the energy is on 64 k-points, with Gaussian smearing of 0.1 eV and, where its faces differ, a dipole correction. A relaxation had that only if the slab has a gap and its two vacuum levels differ by over 1 eV. The closed cell has the same points in the plane, and its cut was opened by lengthening its third vector, with fewer points along that as it opens. All values are from plane waves to 600 eV and the PAW datasets Cd_GW and S_h. Stresses were corrected for the basis's Pulay stress. Moments, parallel on each face, were tried on the atoms that lose bonds, in the rigid cut and in any low slab with a gap under 0.6 eV. A magnetic state is given if it's over 4 meV lower, so where moments are just setting in, a traction can be too high by a few per cent of the peak. PBEsol and r²SCAN+rVV10 repeated the key energies, and the traction at r²SCAN's peak, as single points on its structures, strained to their own lattices, but for r²SCAN+rVV10, which is on r²SCAN's. HSE06 repeated the relaxed work on the unstrained structures and 12 k-points, with r²SCAN's change to the finer mesh added. The other functionals had the starting moments of r²SCAN's magnetic states, and tried no others. Bader's charges are from critic2. Neighbours are listed out to 3.10 Å, or to 1.22 times the nearest one's distance if that is more, and gaps are those on the k-mesh. There is no spin–orbit coupling, zero-point motion or temperature.", "known_errors": "On the cases calculated so far, the main method missed its check against published measurements, most of them taken from abstracts or at second hand: Griffith's toughness was off by 31% (0.18 MPa√m) at the median of 37 measured planes of brittle crystals, and too low in 25, and the order was right in 92% of the pairs whose measurements differ by over 30%. The plane of lowest toughness was one that is seen to cleave most readily in 36 of 47 crystals. In a sample of planes, a finer k-mesh or a thicker slab moved the work by under 1%, but by 3% where a face reconstructs deeply. Single points in a second code, our DFT code, on the same structures gave most works within 2%, and all within about 4%. With dispersion a slab still attracts its images: twice the vacuum raised such functionals' works by up to 0.013 J/m², which is 3% of a layered crystal's. A harder search of the wider cells was then added wherever a wider form competes, except in metallic elements, but such a plane may have a still lower one. The traction is that of the cut of the lowest rigid work, and on the learned potential another cut's peak is over 10% lower in 4% of planes.", "rigid_work_of_separation_J_per_m2": {"r2SCAN": 1.451, "PBEsol": 1.41, "r2SCAN+rVV10": 1.691}, "relaxed_work_of_separation_J_per_m2": {"r2SCAN": 0.935, "PBEsol": 0.865, "r2SCAN+rVV10": 1.161, "HSE06": 0.814}, "agreement_on_the_lowest_work": "The methods span 0.347 J/m², or 37% of their mean size.", "peak_traction_GPa": {"r2SCAN": 9.86, "PBEsol": 10.1, "r2SCAN+rVV10": 10.6}, "agreement_on_the_traction": "The methods span 0.74 GPa, or 7% of their mean size.", "opening_at_the_peak_r2SCAN_ang": 0.56, "Griffith_toughness_r2SCAN_MPa_sqrt_m": [0.214, 0.238], "stiffness_along_the_normal_r2SCAN_GPa": 89, "cut": {"bonds_broken_in_the_cell": "2 Cd–S of 2.54 Å", "outermost_atoms": "1 Cd + 1 S on both faces", "gap_between_its_atomic_planes_ang": 2.08, "bonds_broken_per_nm2": 8.2, "rigid_work_per_broken_bond_r2SCAN_eV": 1.11}, "perfect_crystal_r2SCAN": {"space_group": "F-43m (216)", "conventional_cell_to_which_the_indices_refer": {"a_ang": 5.875}, "gap_eV": 1.54, "atoms": [{"element": "Cd", "neighbours_ang": "4 S at 2.544", "bader_charge_e": 0.92}, {"element": "S", "neighbours_ang": "4 Cd at 2.544", "bader_charge_e": -0.92}]}, "rigid_opening_r2SCAN": {"columns": ["opening_ang", "energy_J_per_m2", "traction_GPa", "gap_eV"], "rows": ["0 | 0.0 | 0.01 | 1.54", "0.15 | 0.045 | 5.39 | 1.51", "0.3 | 0.151 | 8.36 | 1.48", "0.45 | 0.288 | 9.65 | 1.45", "0.56 | 0.396 | 9.86 | 1.44", "0.6 | 0.436 | 9.83 | 1.43", "0.8 | 0.627 | 9.09 | 1.4", "1.05 | 0.836 | 7.49 | 1.37", "1.4 | 1.057 | 5.14 | 1.35", "1.9 | 1.25 | 2.7 | 1.34", "2.6 | 1.373 | 1.02 | 1.37", "3.6 | 1.429 | 0.25 | 1.42", "apart | 1.451 | – | 1.48"]}, "starts_on_the_coarser_mesh_r2SCAN": [{"start": "the rigid cut", "work_J_per_m2": 0.93, "ended": "as the one given"}, {"start": "a shake of the best", "work_J_per_m2": 0.93}], "relaxed_slab_r2SCAN": {"slab_gap_eV": 1.77, "ionisation_energy_of_the_highest_filled_level_which_may_be_a_surface_state_eV": 6.25, "outermost_atoms_of_either_face": [{"element": "S", "depth_ang": 0.0, "moved_outwards_ang": 0.14, "moved_sideways_ang": 0.11, "neighbours_ang": "2 Cd at 2.461, 1 Cd at 2.520", "bader_charge_e": -0.84}, {"element": "Cd", "depth_ang": 0.6, "moved_outwards_ang": -0.46, "moved_sideways_ang": 0.41, "neighbours_ang": "2 S at 2.461, 1 S at 2.493", "bader_charge_e": 0.87}, {"element": "Cd", "depth_ang": 2.12, "moved_outwards_ang": 0.1, "moved_sideways_ang": 0.0, "neighbours_ang": "1 S at 2.520, 2 S at 2.550, 1 S at 2.584", "bader_charge_e": 0.9}, {"element": "S", "depth_ang": 2.25, "moved_outwards_ang": -0.03, "moved_sideways_ang": 0.01, "neighbours_ang": "1 Cd at 2.493, 3 Cd at 2.552", "bader_charge_e": -0.91}], "structure": {"cell_ang": [[4.155, 0.0, 0.0], [0.0, 5.875, 0.0], [0.0, 0.0, 29.1]], "atoms_ang": ["Cd 4.155 6.284 6.710", "S 2.077 1.582 6.107", "Cd 6.232 8.817 8.229", "S 4.155 4.415 8.359", "Cd 8.309 11.776 10.439", "S 6.232 7.378 10.375", "Cd 10.386 14.689 12.482", "S 8.309 10.282 12.482", "Cd 12.464 17.626 14.559", "S 10.386 13.220 14.559", "Cd 14.541 20.564 16.636", "S 12.464 16.157 16.636", "Cd 16.618 23.527 18.679", "S 14.541 19.128 18.743", "Cd 18.696 26.443 20.889", "S 16.618 22.041 20.759", "Cd 20.773 29.786 22.408", "S 18.696 25.084 23.012"]}}, "run_times": ["r²SCAN relaxation of the crystal, in VASP (2 atoms): 193 s on 16 vCPUs (AMD EPYC).", "a search of cuts and their faces on the learned potential PET-MAD (18 atoms): 98 s on 16 vCPUs (AMD EPYC).", "r²SCAN relaxation of a slab, in VASP (18 atoms): 1,219 s on 16 vCPUs (AMD EPYC).", "r²SCAN relaxation of a slab, from a shake, in VASP (18 atoms): 638 s on 16 vCPUs (AMD EPYC).", "r²SCAN single point of the closed cell, in VASP, 2 runs (18 atoms): 94 to 444 s each on 16 vCPUs (AMD EPYC).", "r²SCAN single point of a slab, in VASP, 3 runs (18 atoms): 147 to 1,648 s each on 16 vCPUs (AMD EPYC, Intel Xeon).", "r²SCAN single point of a partly opened cut, in VASP, 11 runs (18 atoms): 290 to 580 s each on 16 vCPUs (AMD EPYC, Intel Xeon).", "PBEsol relaxation of the crystal, in VASP (2 atoms): 32 s on 16 vCPUs (AMD EPYC).", "PBEsol single point of the closed cell, in VASP (18 atoms): 218 s on 16 vCPUs (AMD EPYC).", "PBEsol single point of a slab, in VASP, 2 runs (18 atoms): 257 to 302 s each on 16 vCPUs (AMD EPYC, Intel Xeon).", "PBEsol single point of a partly opened cut, in VASP (18 atoms): 229 s on 16 vCPUs (AMD EPYC).", "r²SCAN+rVV10 single point of the closed cell, in VASP (18 atoms): 366 s on 16 vCPUs (Intel Xeon).", "r²SCAN+rVV10 single point of a slab, in VASP, 2 runs (18 atoms): 482 to 706 s each on 16 vCPUs (AMD EPYC).", "r²SCAN+rVV10 single point of a partly opened cut, in VASP (18 atoms): 476 s on 16 vCPUs (AMD EPYC).", "HSE06 single point of the closed cell, in VASP (18 atoms): 1,147 s on 32 vCPUs (AMD EPYC).", "HSE06 single point of a slab, in VASP (18 atoms): 1,273 s on 32 vCPUs (AMD EPYC).", "a search of faces in a wider cell on the learned potential PET-MAD, 4 runs (36 to 72 atoms): 747 to 3,064 s each on 16 vCPUs (AMD EPYC, Intel Xeon).", "r²SCAN phonons and stiffness of the unstrained crystal, in VASP (32 atoms): 1,858 s on 32 vCPUs (AMD EPYC)."]}